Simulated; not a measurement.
{"formula": "Hf2Rh9Sn", "space_group": "P4/mmm", "property": "orbital make-up of the electronic states", "method": {"name": "r²SCAN, with Löwdin's projections of the states", "program": "our DFT code", "known_error": "In our tests on 61 crystals, our DFT code and VASP agreed within 0.05 eV on a centre and 1 point on a share nine times in ten, but another choice of orbitals often changes a share by 10 to 60% of itself, and typically moves a centre by 0.1 eV, or by 0.3 for an early metal's d and 0.7 for a metal's p."}, "notes": ["Our DFT code projects the states on free atoms' orbitals, made orthogonal by Löwdin's method, and our own script averages over energy, so counts and shares are approximate.", "A shell's centre is the mean energy of the middle 80% of its filled states, over all its element's atoms, and its marks are the means around their 10% and 90% points. Its count includes its share of the bonds, so a formally empty shell has one too.", "Energies are from the Fermi level, and states are counted down to −12 eV, or −17 for Hf 5d, Sn 5s and Sn 5p. A shell may have gaps between its marks, so its centre is a mean and needn't be a level. Weight in a distant band can pull a mark far out, and the centre too.", "Densities of states are of both spins, and are converged to about 5%, except beside narrow peaks and in dips. Those at the Fermi level are averaged over about 0.1 eV, so beside a steep edge they take in its tail.", "The rest of the states lies in shells that aren't named, such as most elements' outer s, or in no orbital, as between the atoms. Most metals' empty p shells aren't projected on, so their neighbours' counts and shares take in part of that weight.", "These states are calculated without spin–orbit coupling, which would split Hf 5d and Sn 5p."], "values": {"filled_shells": {"Hf 5d": {"electrons_per_atom": 2.8, "centre_eV": -2.9, "lower_mark_eV": -5.0, "upper_mark_eV": -0.7}, "Rh 4d": {"electrons_per_atom": 8.3, "centre_eV": -2.58, "lower_mark_eV": -4.7, "upper_mark_eV": -0.7}, "Sn 5s": {"electrons_per_atom": 1.4, "centre_eV": -7.96, "lower_mark_eV": -9.7, "upper_mark_eV": -0.9}, "Sn 5p": {"electrons_per_atom": 2.5, "centre_eV": -4.36, "lower_mark_eV": -5.9, "upper_mark_eV": -1.5}}, "states_at_the_fermi_level_per_eV_per_atom": 0.73, "mean_states_per_eV_per_atom_in_ranges_from_the_fermi_level": {"−1.5 to 0 eV": 1.36, "−0.3 to 0 eV": 0.87, "0 to 0.3 eV": 0.65, "0 to 1.5 eV": 0.51}, "shares_at_the_fermi_level_percent": {"Rh 4d": 73, "Hf 5d": 9, "Sn 5p": 3, "Sn 5s": 1, "the rest": 15}, "states_at_the_fermi_level_per_eV_per_atom_of_its_element": {"Hf 5d": 0.39, "Rh 4d": 0.71, "Sn 5s": 0.078, "Sn 5p": 0.22}}, "structure": {"cell": {"a": 3.924, "c": 11.734}, "sites": [["Hf", "2g", 0, 0, 0.3326], ["Rh", "1c", 0.5, 0.5, 0], ["Rh", "2e", 0, 0.5, 0.5], ["Rh", "2h", 0.5, 0.5, 0.3342], ["Rh", "4i", 0, 0.5, 0.1676], ["Sn", "1a", 0, 0, 0]], "relaxed_in": "r²SCAN", "starting_structure": "a guess, made by putting other elements into another crystal's structure, and relaxing or resizing it with learned potentials"}, "ground_state": {"method": "r²SCAN", "program": "our DFT code", "energy_above_hull_meV_per_atom": 2, "magnetic_order": "none"}, "notes_on_the_results": {"notes": ["Within 1.5 eV of the Fermi level the density of states, per eV and atom and averaged over about 0.1 eV, is highest (2.04) at −1.10 eV. Within 1.5 eV of the Fermi level it is lowest (0.10) at +1.45 eV."]}, "run_times": {"this_property": ["Our DFT code, r²SCAN single point with density of states (12 atoms, 243 k-points, 1,734-point k-mesh for the density of states): 21 s on 16 vCPUs (AMD EPYC)."]}}